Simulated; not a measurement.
{"formula": "SrBi3CuS6", "space_group": "Pmc2_1", "property": "infrared spectrum", "method": {"name": "r²SCAN, from the harmonic vibrations at Γ and the Born charges", "program": "dft", "known_error": "In our tests of r²SCAN on 200 measured infrared and Raman lines of 41 crystals, half of the frequencies were within 1.6% and nine in ten within 7%, soft ones worst, but no intensity was compared with a measurement."}, "notes": ["By symmetry, the optical modes are 11A2, seen in Raman spectra alone; and 21A1 + 10B1 + 21B2, seen in both Raman and infrared spectra.", "Only a few kinds of bond are examined in naming a mode's motion, so it may also stretch others.", "The lines are at their harmonic, transverse frequencies. Stability away from Γ wasn't calculated. Intensities are areas, averaged over directions and for a mole of the formula as it's written. A relative one has the largest as 100, and is null where symmetry forbids the line. Brackets give the direction of the field that is absorbed. Only the main shares of the kinetic energy are given.", "r²SCAN can greatly overstate the polar distortion of a salt of Pb or Bi, and the frequencies and the static permittivity may then be well off.", "The remaining notes are on the crystal's structure and ground state.", "The ground state's two gaps alone don't show whether spin–orbit coupling has inverted the bands.", "r²SCAN puts Cu's and Ag's filled d levels too high, so such a compound's gap is typically 0.6 to 1.1 eV too narrow, and can close.", "With spin–orbit coupling a gap in r²SCAN is usually too narrow, unless the bands are inverted, so it needn't be nearer the real one than the gap without."], "caution": "Some of these results are doubtful; see the notes after them.", "structure": {"cell": {"a": 4.016, "b": 11.135, "c": 11.792}, "sites": [["Sr", "2a", 0, 0.2476, 0], ["Bi", "2a", 0, 0.0758, 0.2981], ["Bi", "2b", 0.5, 0.2147, 0.6665], ["Bi", "2b", 0.5, 0.4356, 0.3346], ["Cu", "2a", 0, 0.4626, 0.5873], ["S", "2a", 0, 0.0534, 0.6059], ["S", "2a", 0, 0.3112, 0.4352], ["S", "2a", 0, 0.3741, 0.7634], ["S", "2b", 0.5, 0.1068, 0.8624], ["S", "2b", 0.5, 0.2014, 0.1964], ["S", "2b", 0.5, 0.4474, 0.031]], "relaxed_in": "r²SCAN", "starting_structure": "a guess, made by putting other elements into another crystal's structure, and relaxing or resizing it with learned potentials"}, "values": {"infrared_active_lines": 52, "strongest_line_cm-1": 108, "its_intensity_km_per_mol": 990, "total_intensity_km_per_mol": 7269, "highest_polar_longitudinal_frequency_cm-1": 300, "lines": [{"frequency_cm-1": 25, "symmetry": "A2", "relative_intensity": null, "raman_active": true, "kinetic_energy": "Bi 90%"}, {"frequency_cm-1": 32, "symmetry": "A1 (∥ c)", "relative_intensity": 0, "raman_active": true, "kinetic_energy": "Bi 90%"}, {"frequency_cm-1": 34, "symmetry": "B1 (∥ a)", "relative_intensity": 36, "raman_active": true, "kinetic_energy": "Bi 88%"}, {"frequency_cm-1": 36, "symmetry": "B2 (∥ b)", "relative_intensity": 3, "raman_active": true, "kinetic_energy": "Bi 70%, Sr 15%"}, {"frequency_cm-1": 40, "symmetry": "A2", "relative_intensity": null, "raman_active": true, "kinetic_energy": "Bi 84%"}, {"frequency_cm-1": 42, "symmetry": "B1 (∥ a)", "relative_intensity": 0, "raman_active": true, "kinetic_energy": "Bi 93%"}, {"frequency_cm-1": 44, "symmetry": "A2", "relative_intensity": null, "raman_active": true, "kinetic_energy": "Bi 98%"}, {"frequency_cm-1": 48, "symmetry": "A1 (∥ c)", "relative_intensity": 0, "raman_active": true, "kinetic_energy": "Bi 64%, Cu 18%"}, {"frequency_cm-1": 51, "symmetry": "B2 (∥ b)", "relative_intensity": 16, "raman_active": true, "kinetic_energy": "Bi 76%, S 16%"}, {"frequency_cm-1": 55, "symmetry": "A1 (∥ c)", "relative_intensity": 0, "raman_active": true, "kinetic_energy": "Bi 78%"}, {"frequency_cm-1": 57, "symmetry": "B2 (∥ b)", "relative_intensity": 0, "raman_active": true, "kinetic_energy": "Bi 63%, Cu 21%"}, {"frequency_cm-1": 61, "symmetry": "B1 (∥ a)", "relative_intensity": 56, "raman_active": true, "kinetic_energy": "Bi 42%, Sr 21%, Cu 19%"}, {"frequency_cm-1": 62, "symmetry": "A1 (∥ c)", "relative_intensity": 0, "raman_active": true, "kinetic_energy": "Cu 49%, Bi 42%"}, {"frequency_cm-1": 65, "symmetry": "A2", "relative_intensity": null, "raman_active": true, "kinetic_energy": "Cu 48%, Sr 18%, Bi 17%"}, {"frequency_cm-1": 70, "symmetry": "B2 (∥ b)", "relative_intensity": 20, "raman_active": true, "kinetic_energy": "Bi 48%, Cu 41%"}, {"frequency_cm-1": 72, "symmetry": "A1 (∥ c)", "relative_intensity": 0, "raman_active": true, "kinetic_energy": "Bi 62%, Sr 17%"}, {"frequency_cm-1": 80, "symmetry": "B1 (∥ a)", "relative_intensity": 75, "raman_active": true, "kinetic_energy": "Cu 55%, S 35%"}, {"frequency_cm-1": 82, "symmetry": "A1 (∥ c)", "relative_intensity": 3, "raman_active": true, "kinetic_energy": "Bi 48%, S 27%, Sr 20%"}, {"frequency_cm-1": 83, "symmetry": "B2 (∥ b)", "relative_intensity": 6, "raman_active": true, "kinetic_energy": "Bi 75%, S 16%"}, {"frequency_cm-1": 91, "symmetry": "B2 (∥ b)", "relative_intensity": 58, "raman_active": true, "kinetic_energy": "Bi 54%, S 23%"}, {"frequency_cm-1": 95, "symmetry": "B2 (∥ b)", "relative_intensity": 7, "raman_active": true, "kinetic_energy": "Cu 43%, Bi 37%"}, {"frequency_cm-1": 98, "symmetry": "A2", "relative_intensity": null, "raman_active": true, "kinetic_energy": "Sr 64%, Cu 26%"}, {"frequency_cm-1": 99, "symmetry": "A1 (∥ c)", "relative_intensity": 1, "raman_active": true, "kinetic_energy": "Cu 46%, Bi 30%, S 16%"}, {"frequency_cm-1": 104, "symmetry": "A1 (∥ c)", "relative_intensity": 1, "raman_active": true, "kinetic_energy": "Sr 33%, Bi 31%, Cu 25%"}, {"frequency_cm-1": 106, "symmetry": "A2", "relative_intensity": null, "raman_active": true, "kinetic_energy": "S 85%"}, {"frequency_cm-1": 108, "symmetry": "B1 (∥ a)", "relative_intensity": 100, "raman_active": true, "kinetic_energy": "S 48%, Sr 47%"}, {"frequency_cm-1": 109, "symmetry": "B2 (∥ b)", "relative_intensity": 56, "raman_active": true, "kinetic_energy": "Bi 37%, Sr 27%, S 26%"}, {"frequency_cm-1": 117, "symmetry": "B2 (∥ b)", "relative_intensity": 39, "raman_active": true, "kinetic_energy": "Sr 49%, S 27%"}, {"frequency_cm-1": 128, "symmetry": "B2 (∥ b)", "relative_intensity": 32, "raman_active": true, "kinetic_energy": "Sr 50%, Cu 24%, S 16%"}, {"frequency_cm-1": 129, "symmetry": "A1 (∥ c)", "relative_intensity": 0, "raman_active": true, "kinetic_energy": "Sr 35%, S 35%, Bi 23%"}, {"frequency_cm-1": 132, "symmetry": "A1 (∥ c)", "relative_intensity": 6, "raman_active": true, "kinetic_energy": "S 48%, Sr 38%"}, {"frequency_cm-1": 162, "symmetry": "A2", "relative_intensity": null, "raman_active": true, "kinetic_energy": "S 96%"}, {"frequency_cm-1": 164, "symmetry": "B1 (∥ a)", "relative_intensity": 36, "raman_active": true, "kinetic_energy": "S 86%"}, {"frequency_cm-1": 172, "symmetry": "A1 (∥ c)", "relative_intensity": 29, "raman_active": true, "kinetic_energy": "S 87%"}, {"frequency_cm-1": 184, "symmetry": "B2 (∥ b)", "relative_intensity": 22, "raman_active": true, "kinetic_energy": "S 90%"}, {"frequency_cm-1": 189, "symmetry": "B2 (∥ b)", "relative_intensity": 0, "raman_active": true, "kinetic_energy": "S 91%"}, {"frequency_cm-1": 191, "symmetry": "A2", "relative_intensity": null, "raman_active": true, "kinetic_energy": "S 96%"}, {"frequency_cm-1": 193, "symmetry": "A1 (∥ c)", "relative_intensity": 14, "raman_active": true, "kinetic_energy": "S 84%"}, {"frequency_cm-1": 195, "symmetry": "B1 (∥ a)", "relative_intensity": 11, "raman_active": true, "kinetic_energy": "S 96%"}, {"frequency_cm-1": 198, "symmetry": "A1 (∥ c)", "relative_intensity": 0, "raman_active": true, "kinetic_energy": "S 87%"}, {"frequency_cm-1": 208, "symmetry": "B2 (∥ b)", "relative_intensity": 18, "raman_active": true, "kinetic_energy": "S 91%"}, {"frequency_cm-1": 209, "symmetry": "A2", "relative_intensity": null, "raman_active": true, "kinetic_energy": "S 99%"}, {"frequency_cm-1": 210, "symmetry": "B1 (∥ a)", "relative_intensity": 2, "raman_active": true, "kinetic_energy": "S 99%"}, {"frequency_cm-1": 216, "symmetry": "A1 (∥ c)", "relative_intensity": 43, "raman_active": true, "kinetic_energy": "S 83%"}, {"frequency_cm-1": 219, "symmetry": "B2 (∥ b)", "relative_intensity": 3, "raman_active": true, "kinetic_energy": "S 88%"}, {"frequency_cm-1": 222, "symmetry": "B1 (∥ a)", "relative_intensity": 0, "raman_active": true, "kinetic_energy": "S 99%"}, {"frequency_cm-1": 222, "symmetry": "A1 (∥ c)", "relative_intensity": 3, "raman_active": true, "kinetic_energy": "S 93%"}, {"frequency_cm-1": 224, "symmetry": "A2", "relative_intensity": null, "raman_active": true, "kinetic_energy": "S 96%"}, {"frequency_cm-1": 236, "symmetry": "B2 (∥ b)", "relative_intensity": 4, "raman_active": true, "kinetic_energy": "S 94%"}, {"frequency_cm-1": 237, "symmetry": "A1 (∥ c)", "relative_intensity": 0, "raman_active": true, "kinetic_energy": "S 92%"}, {"frequency_cm-1": 240, "symmetry": "B2 (∥ b)", "relative_intensity": 3, "raman_active": true, "kinetic_energy": "S 95%"}, {"frequency_cm-1": 253, "symmetry": "A2", "relative_intensity": null, "raman_active": true, "kinetic_energy": "S 87%", "motion": "stretches Cu–S"}, {"frequency_cm-1": 253, "symmetry": "B1 (∥ a)", "relative_intensity": 5, "raman_active": true, "kinetic_energy": "S 87%", "motion": "stretches Cu–S"}, {"frequency_cm-1": 253, "symmetry": "A1 (∥ c)", "relative_intensity": 2, "raman_active": true, "kinetic_energy": "S 97%"}, {"frequency_cm-1": 253, "symmetry": "B2 (∥ b)", "relative_intensity": 1, "raman_active": true, "kinetic_energy": "S 92%"}, {"frequency_cm-1": 267, "symmetry": "B2 (∥ b)", "relative_intensity": 0, "raman_active": true, "kinetic_energy": "S 93%"}, {"frequency_cm-1": 269, "symmetry": "A1 (∥ c)", "relative_intensity": 0, "raman_active": true, "kinetic_energy": "S 96%"}, {"frequency_cm-1": 272, "symmetry": "A1 (∥ c)", "relative_intensity": 10, "raman_active": true, "kinetic_energy": "S 93%"}, {"frequency_cm-1": 273, "symmetry": "B2 (∥ b)", "relative_intensity": 0, "raman_active": true, "kinetic_energy": "S 95%"}, {"frequency_cm-1": 276, "symmetry": "A1 (∥ c)", "relative_intensity": 1, "raman_active": true, "kinetic_energy": "S 95%"}, {"frequency_cm-1": 280, "symmetry": "B2 (∥ b)", "relative_intensity": 0, "raman_active": true, "kinetic_energy": "S 92%"}, {"frequency_cm-1": 281, "symmetry": "A1 (∥ c)", "relative_intensity": 8, "raman_active": true, "kinetic_energy": "S 94%"}, {"frequency_cm-1": 299, "symmetry": "B2 (∥ b)", "relative_intensity": 0, "raman_active": true, "kinetic_energy": "S 92%"}]}, "ground_state": {"method": "r²SCAN", "program": "dft", "energy_above_hull_meV_per_atom": 2, "magnetic_order": "none"}, "notes_on_the_results": {"notes": ["The Born charges, as means over directions and each element's atoms, are 2.85 for Sr, 5.02 for Bi, 0.60 for Cu and −3.08 for S. A line's dipole needn't follow from the mean Born charges, since their principal values run from 2.57 to 6.91 for Bi, from 0.05 to 0.98 for Cu and from −4.83 to −1.62 for S.", "Spin–orbit coupling more than halves the gap in r²SCAN, so these values, which leave it out, may be far off."]}, "run_times": {"this_property": ["r²SCAN DFPT Γ-point phonons, permittivity and Born charges with their ground state (22 atoms, 60 k-points, 350-point k-mesh for the density and further k-points of its own for the field's response): 4.7 min on 16 vCPUs (AMD EPYC).", "r²SCAN DFPT Γ-point phonons with their ground state (22 atoms, 162 k-points): 7.6 min on 16 vCPUs (Intel Xeon).", "Together these used 3.3 vCPU-hours."]}}